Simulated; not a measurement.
{"formula": "YAgGa3", "space_group": "I4mm", "property": "Bader charges", "method": {"name": "r²SCAN, with Bader's analysis of the density", "program": "our DFT code", "known_error": "In our tests on over 100 crystals, our DFT code's and VASP's mean charges of an element differed by 0.01 e in the median, and by about 0.3 e at most, in perchlorates, where our DFT code's match a calculation with all the electrons."}, "notes": ["Sites are numbered by element in the order of the structure's list, and are given only where an element's atoms differ by 0.05 e or more.", "A Bader charge is not an oxidation state: in a salt it's usually smaller, and in an alloy it also counts how the atoms share the space.", "Our own script averages the atoms' charges, and gives any maximum of the density on a bond between two like atoms of a non-metal or metalloid to those atoms.", "Electrons between the atoms, as in an electride, count as an atom's unless the density has a maximum there."], "structure": {"cell": {"a": 4.124, "c": 11.28}, "sites": [["Y", "2a", 0, 0, 0], ["Ag", "2a", 0, 0, 0.3694], ["Ga", "2a", 0, 0, 0.5891], ["Ga", "4b", 0, 0.5, 0.2308]], "relaxed_in": "r²SCAN", "starting_structure": "a guess, made by putting other elements into a structure that a learned potential had relaxed, and scaling its cell"}, "values": {"mean_charges_e": {"Y": 1.68, "Ag": -0.88, "Ga": -0.27}, "charges_of_unlike_sites_e": {"Ga1": -0.6, "Ga2": -0.1}, "mean_basin_volumes_Å3": {"Y": 17.0, "Ag": 22.9, "Ga": 18.7}}, "ground_state": {"method": "r²SCAN", "program": "our DFT code", "energy_above_hull_meV_per_atom": 42, "magnetic_order": "none"}, "notes_on_the_results": {"notes": ["The remaining notes are on the crystal's structure and ground state.", "The crystal lies 42 meV per atom above another structure of this formula, one built by analogy with a form of SmAgGa₃, in space group I-4m2."]}, "run_times": {"this_property": ["Our DFT code, r²SCAN single point with Bader charges (5 atoms, 864 k-points): 17 s on 4 vCPUs (Intel Xeon)."]}}